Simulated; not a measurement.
{"property": "nucleation of a metal on a surface: a small cluster, flat against heaped", "metal": "Co", "atoms": 3, "substrate": "monolayer MoTe₂", "series": ["Co clusters on monolayer MoTe₂, by the number of atoms", "Clusters of 3 atoms on monolayer MoTe₂, by the metal", "Clusters of 3 Co atoms, by the substrate"], "slab": "It's one free-standing layer. Its cell has 48 atoms.", "method": "Plane-wave PAW DFT in our DFT code, with a dipole correction, a 2×2 k-mesh and 0.03 eV of Gaussian smearing, from which the energies are extrapolated to none. r²SCAN+rVV10 (cutoff 510 eV) chose the structures. PBEsol (420 eV) and rev-vdW-DF2 (420 eV) relaxed those again wherever they give a value, with no wider search. Each of these has its own lattice constant. In our DFT code each final energy had a search for lower electronic states with collinear spins, which doesn't try every magnetic order. There is no spin–orbit, zero-point or thermal term, and no vibrations were calculated. The free atom is in each method's lowest state, which needn't be the real atom's.", "search": "The learned potentials PET-MAD-S v1.6.0 and PET-OMat-S v1.0.0 (with D3) and a third one relaxed 434 random, grown and altered starts, some of them as deep as the lone adatom, and any that split or came within 4.3 Å of its periodic image was dropped. r²SCAN+rVV10 at 450 eV on a 1×1 k-mesh shifted off Γ began to relax 17 of their low structures, and went on with 6, of which 4 had the full settings. A potential also chose some of the relaxations' steps, but every structure here ends on DFT's own forces (at most 0.06 eV/Å, or 0.08 in the other relaxed methods).", "definitions": "A cluster is heaped if an atom sits on top of others, or stands over 1.2 Å above one and clearly further from the slab, so an upright one counts. Any other is called flat, and can be tilted, puckered or even three-dimensional. Either may be a saddle. One under which a bond of the slab has parted counts apart, as reacted. Reactions, alloying and defects weren't searched for. But for their difference, the energies are of the lower of flat and heaped, and a positive binding is a gain.", "known_errors": "This method missed our own marks against measurements. In r²SCAN+rVV10, dimers' binding on metals had a median error of 47% (0.09 eV; always guessing the measured median gives 34%), too strong in 6 of 14, with the right sign in 10 of 11 changes over 0.1 eV. Lone atoms' binding, nearly all on metals, had a median error of 26% (0.53 eV; always guessing the measured median gives 15%), too strong in 21 of 26, with the right sign in 48 of 62 changes over 0.1 eV. Whether the flat cluster of six is the lower gave the observed wetting in 50 of 59 pairs, and wrongly said 'wets' in 9 and 'does not wet' in 0, while guessing that metals alone are wetted gets 50. No nitride, silica or passivated face was among these. A search of twice the effort from another seed, on 25 random pairs of this sort, ended over 0.1 eV lower for 8 of 129 structures and as much higher for 1 (by at most 1.2 eV, or 11% of that one's binding against free atoms). It found 6 forms that the first hadn't, and missed 3. With a denser mesh (and a metal one layer thicker) or a wider sheet, the binding per atom of 12 clusters of four against free atoms moved by at most 0.09 eV (2%). Heaped less flat moved by at most 0.11 eV (10% of its mean size), but for one case whose new search missed the lowest heap, by 2.0 eV.", "doubts": ["Some of these results are doubtful; see the notes after them."], "note": "Its flat form's atoms differ in height by 0.9 Å, so that form isn't a level layer.", "structures_in_r²SCAN+rVV10": {"surface_cell_ang": [[14.16, 0.0], [7.08, 12.26]], "flat": {"shape": "planar", "raised_atoms": 0, "distances_between_neighbours_ang": [2.32, 2.32], "each_atom's_nearest_in_the_slab_ang": ["Te 2.40, Te 2.43, Te 2.47", "Te 2.86, Te 2.86, Te 3.20", "Te 2.40, Te 2.43, Te 2.47"], "heights_over_the_clean_slab's_highest_atom_but_H_ang": [1.2, 2.11, 1.2], "largest_move_of_a_slab_atom_but_H_ang": 0.19, "bader_charge_e": 0.3, "atoms'_Hirshfeld_moments_muB": [1.4, 2.2, 1.4], "moment_of_the_cell_muB": 5.0, "highest_filled_and_lowest_empty_level_on_the_mesh_from_the_vacuum_eV": [-4.29, -3.82], "binding_within_the_cluster_lifted_off_and_frozen_eV": 3.77, "binding_of_that_frozen_cluster_to_the_slab_eV": 3.53, "distance_to_its_periodic_image_ang": 10.7, "atoms_from_its_middle_ang": ["Co -1.23 1.29 -0.30", "Co 0.72 0.41 0.60", "Co 0.51 -1.71 -0.30"], "nearest_slab_atoms_ang": ["Te -1.42 -0.82 -1.43", "Te 0.61 2.42 -1.44", "Te 2.40 -0.68 -1.44", "Te 0.51 -3.89 -1.47", "Te -3.12 2.38 -1.47", "Mo -1.26 1.33 -3.22", "Mo 0.52 -1.75 -3.22"]}, "heaped": {"shape": "planar", "raised_atoms": 1, "distances_between_neighbours_ang": [2.23, 2.31, 2.32], "each_atom's_nearest_in_the_slab_ang": ["Te 3.84", "Te 2.65, Te 2.84, Te 2.93", "Te 2.40, Te 2.40, Te 2.41"], "heights_over_the_clean_slab's_highest_atom_but_H_ang": [3.33, 1.91, 1.14], "largest_move_of_a_slab_atom_but_H_ang": 0.12, "bader_charge_e": 0.19, "atoms'_Hirshfeld_moments_muB": [2.2, 2.0, 0.9], "moment_of_the_cell_muB": 5.0, "highest_filled_and_lowest_empty_level_on_the_mesh_from_the_vacuum_eV": [-4.28, -3.86], "binding_within_the_cluster_lifted_off_and_frozen_eV": 4.39, "binding_of_that_frozen_cluster_to_the_slab_eV": 2.99, "distance_to_its_periodic_image_ang": 12.3, "atoms_from_its_middle_ang": ["Co -0.43 0.21 1.21", "Co 1.18 -0.63 -0.22", "Co -0.75 0.42 -0.99"], "nearest_slab_atoms_ang": ["Te 1.09 1.51 -2.09", "Te -0.78 -1.72 -2.10", "Te -2.62 1.49 -2.07", "Te 2.72 -1.59 -2.14", "Mo -0.79 0.43 -3.88"]}, "reacted": {"shape": "planar", "distances_between_neighbours_ang": [2.51, 2.51, 2.51], "each_atom's_nearest_in_the_slab_ang": ["Mo 2.39, Mo 2.39, Te 2.53, Te 2.59, Te 2.59", "Mo 2.39, Mo 2.39, Te 2.53, Te 2.59, Te 2.59", "Mo 2.39, Mo 2.39, Te 2.53, Te 2.59, Te 2.59"], "heights_over_the_clean_slab's_highest_atom_but_H_ang": [-0.61, -0.61, -0.61], "slab_bonds_parted": {"Mo–Te": 3}, "largest_move_of_a_slab_atom_but_H_ang": 1.46, "bader_charge_e": -0.13, "atoms'_Hirshfeld_moments_muB": [1.1, 1.1, 1.1], "moment_of_the_cell_muB": 3.0, "highest_filled_and_lowest_empty_level_on_the_mesh_from_the_vacuum_eV": [-4.82, -4.19], "distance_to_its_periodic_image_ang": 11.6, "atoms_from_its_middle_ang": ["Co 0.00 -1.45 0.00", "Co 1.25 0.72 0.00", "Co -1.25 0.72 0.00"], "nearest_slab_atoms_ang": ["Mo -2.03 -1.17 -1.23", "Mo 0.00 2.34 -1.23", "Mo 2.03 -1.17 -1.23", "Te 0.00 0.00 2.08", "Te -3.64 -0.01 0.69", "Te -1.83 -3.15 0.69", "Te 1.81 3.16 0.69", "Te -1.81 3.16 0.69", "Te 1.83 -3.15 0.69", "Te 3.64 -0.01 0.69", "Mo -3.54 2.04 -1.14", "Mo 0.00 -4.08 -1.14", "Mo 3.54 2.04 -1.14", "Te 0.00 0.00 -2.70"]}}, "lone_adatom": {"binding_against_the_free_atom_eV": {"r²SCAN+rVV10": 3.43, "PBEsol": 4.53, "rev-vdW-DF2": 3.88}, "in_r²SCAN+rVV10": {"each_atom's_nearest_in_the_slab_ang": ["Mo 2.34, Mo 2.38, Mo 2.38, Te 2.54, Te 2.54, Te 2.54"], "heights_over_the_clean_slab's_highest_atom_but_H_ang": [-1.4], "largest_move_of_a_slab_atom_but_H_ang": 0.31, "bader_charge_e": -0.07, "atoms'_Hirshfeld_moments_muB": [0.9], "moment_of_the_cell_muB": 1.0, "highest_filled_and_lowest_empty_level_on_the_mesh_from_the_vacuum_eV": [-4.79, -4.14]}}, "free_atom's_unpaired_electrons": {"r²SCAN+rVV10": 3.0, "PBEsol": 3.0, "rev-vdW-DF2": 3.0, "HSE06+D3(BJ)": 3.0, "r²SCAN+rVV10 in VASP": 3.0}, "bulk_metal_cohesive_energy_eV": {"r²SCAN+rVV10": 4.89, "PBEsol": 5.82, "rev-vdW-DF2": 5.17}, "fcc_Co_over_the_hcp_that_is_the_reference_eV": {"r²SCAN+rVV10": -0.04, "PBEsol": 0.02, "rev-vdW-DF2": 0.02}, "clean_slab_in_r²SCAN+rVV10": {"band_edges_from_the_vacuum_on_a_3x3_mesh_through_Gamma_eV": [-5.07, -3.9]}, "other_runs": "Those of the lone adatom, the clean slab and the other references are in this pair's record of two atoms, and each smaller cluster's in its own.", "notes_on_the_results": {"doubts": ["The lone adatom lies 1.4 Å below the slab's highest atom but H, and so in the surface or a hollow of it.", "An atom of the heaped cluster of 2 lies 1.1 Å below the slab's highest atom but H, and so in the surface or a hollow of it.", "In r²SCAN+rVV10 the lone adatom has sunk into the surface, while 3 of the 3 atoms of the cluster that the energies use lie over 1.5 Å higher. So its bindings against lone adatoms include the cost of bringing those up, and don't say how atoms bind when they meet on top of the surface.", "With 3 Co, a heaped structure that was about 1.1 eV lower on the rough settings didn't keep that form as it was relaxed further. So the heaped one that is left lies high, and the energies that would rest on it are left out.", "With 2 and 3 Co a reacted structure lies lower in r²SCAN+rVV10, so the intact ones that the energies use are only metastable.", "The program questioned the state or energy of the flat cluster in r²SCAN+rVV10 (unconfirmed_state)."]}, "run_times": ["relaxations with a learned potential, and not DFT, 4 runs (51 atoms): 1 to 8 s each on one shared H100.", "search for a cluster's structures on the learned potential PET-MAD-S v1.6.0 (51 atoms): 164 s on 8 vCPUs (Intel Xeon).", "search for a cluster's structures on the learned potential PET-OMat-S v1.0.0 (51 atoms): 294 s on 8 vCPUs (AMD EPYC).", "r²SCAN+rVV10 points of a first look at a cluster, in our DFT code, 4 runs (51 atoms): 302 to 960 s each on 8 vCPUs (AMD EPYC, Intel Xeon).", "r²SCAN+rVV10 points of a first look at a cluster (first steps chosen on PET-MAD-S v1.6.0, corrected to them), in our DFT code, 6 runs (51 atoms): 151 to 381 s each on 8 vCPUs (AMD EPYC 9755, Intel Xeon).", "r²SCAN+rVV10 points of a first look at a cluster (first steps chosen on PET-OMat-S v1.0.0, corrected to them), in our DFT code, 5 runs (51 atoms): 332 to 1,144 s each on 8 vCPUs (AMD EPYC 9755, Intel Xeon).", "r²SCAN+rVV10 points that relax a cluster, in our DFT code, 2 runs (51 atoms): 379 to 2,223 s each on 8 vCPUs (AMD EPYC, AMD EPYC 9755).", "r²SCAN+rVV10 points that relax a cluster (first steps chosen on PET-MAD-S v1.6.0, corrected to them), in our DFT code (51 atoms): 376 s on 8 vCPUs (Intel Xeon).", "r²SCAN+rVV10 points that relax a cluster (first steps chosen on PET-OMat-S v1.0.0, corrected to them), in our DFT code, 2 runs (51 atoms): 57 to 1,552 s each on 8 vCPUs (AMD EPYC, Intel Xeon).", "r²SCAN+rVV10 points that relax a cluster, with the search for lower states (first steps chosen on PET-MAD-S v1.6.0, corrected to them), in our DFT code (51 atoms): 6,747 s on 16 vCPUs (Intel Xeon 6975P-C).", "r²SCAN+rVV10 points that relax a cluster, with the search for lower states, in our DFT code, 2 runs (51 atoms): 1,634 to 6,289 s each on 16 vCPUs (Intel Xeon 6975P-C).", "r²SCAN+rVV10 points that relax a cluster, with the search for lower states (first steps chosen on PET-OMat-S v1.0.0, corrected to them), in our DFT code (51 atoms): 1,775 s on 16 vCPUs (Intel Xeon 6975P-C).", "search for a cluster's structures at the lone adatom's depth, on the learned potential PET-MAD-S v1.6.0, 2 runs (51 atoms): 50 to 58 s each on 16 vCPUs (AMD EPYC).", "search for a cluster's structures at the lone adatom's depth, on the learned potential PET-OMat-S v1.0.0, 2 runs (51 atoms): 47 to 57 s each on 16 vCPUs (AMD EPYC, Intel Xeon).", "r²SCAN+rVV10 points of a first look at a cluster (first steps chosen on PET-MAD-S v1.6.0, corrected to them), in our DFT code (51 atoms): 22 s on one H100.", "r²SCAN+rVV10 points of a first look at a cluster (first steps chosen on PET-OMat-S v1.0.0, corrected to them), in our DFT code (51 atoms): 19 s on one H100.", "r²SCAN+rVV10 points that relax a cluster (first steps chosen on PET-MAD-S v1.6.0, corrected to them), in our DFT code (51 atoms): 41 s on one H100.", "PBEsol points that relax a cluster, with the search for lower states (first steps chosen on PET-MAD-S v1.6.0, corrected to them), in our DFT code (51 atoms): 600 s on 16 vCPUs (Intel Xeon).", "rev-vdW-DF2 points that relax a cluster, with the search for lower states (first steps chosen on PET-MAD-S v1.6.0, corrected to them), in our DFT code (51 atoms): 515 s on 16 vCPUs (Intel Xeon).", "r²SCAN+rVV10 single points of a cluster lifted off its slab, with the search for lower states, in our DFT code, 2 runs (3 atoms): 569 to 1,488 s each on 8 vCPUs (Intel Xeon).", "PBEsol points that relax a cluster, with the search for lower states, in our DFT code (51 atoms): 768 s on 16 vCPUs (AMD EPYC).", "rev-vdW-DF2 points that relax a cluster, with the search for lower states, in our DFT code (51 atoms): 900 s on 16 vCPUs (Intel Xeon)."]}